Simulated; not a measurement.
{"reaction": "Rh(CH3O)2F4 + CH3OH → Rh(CH3O)3F3 + HF", "what": "Protolysis in the gas: the CH3O of CH3OH takes the place of F on Rh, and that leaves with its H.", "about": "One reaction of two uncharged molecules in the gas. The first is a precursor for atomic layer or chemical vapour deposition, a fragment of one or the product of its earlier exchanges, and the other a co-reactant, etchant, by-product or radical that it may meet. Such reactions run where doses overlap, and are only analogues of those on a surface. The reaction was listed by rule, so the same pair may react faster in another way, and its molecules may never have been made. Each is taken as a monomer, though some, such as BH3 and many of Al's, dimerise. Formulas show which atoms are joined, and no multiple bonds.", "method": {"program": "PySCF 2.15.1, in Gaussian basis sets with density fitting. Elements beyond Kr have scalar-relativistic core potentials, and lighter ones no relativity.", "search": "The learned potential OrbMol-v2 searched each molecule's shapes, conformers and spins. It sought the path from random guesses with the bonds half made, and by drawing the free molecules together, and followed each saddle down on both sides. Isomers of one complex are taken to interconvert freely.", "structures": "The lowest few forms of each molecule and the lowest path's saddles were relaxed in ωB97X-D3(BJ), in def2-TZVP with def2-SVP on C and H. So were that path's intermediates, and the reactants' complex and the deepest one where the potential binds them by over 34 kJ/mol, in one whole spin. That functional also gave the harmonic vibrations (by finite differences), the dipoles, the Mayer bond orders and the Hirshfeld charges, whose free atoms are spherical, spin-restricted Hartree–Fock ones.", "energies": "Single points on those structures in def2-TZVPD, with no counterpoise correction. ωB97M-V is the main method, and each molecule has the spin that is lowest in it. Open shells are unrestricted, and so is a singlet saddle, pair's complex or molecule with a partly filled d shell, where ωB97X-D3(BJ) finds that lower. Those states were tested for stability only in that functional, from which the others start. The d⁰ molecules of Cr, Ru and Os were tested too, unless a doubt says otherwise, but are taken as open shells only where all four functionals prefer that by 8 kJ/mol or more, since exact exchange favours it. Other singlet molecules are restricted and untested. r²SCAN has no exact exchange, and usually puts barriers too low. Spin–orbit coupling is left out, but for the levels of free O, OH and halogen atoms, which are from separate first-order PBE0 runs in our DFT code.", "thermal_terms": "Ideal gases at 1 bar, of rigid rotors with unscaled harmonic vibrations, each in one conformer. The entropy of modes under about 100 cm⁻¹ is damped by Grimme's formula. All the methods share these terms.", "rates": "Transition-state theory from the free reactants over each saddle, with Eckart's tunnelling. That is in series with their meeting, as hard spheres 5 Å across, and with the products' parting, by detailed balance with such a meeting (or for a single product, with its falling apart at kT/h). They're forward rates, in the limit of high pressure, with any complex in a steady state. An error of 10 kJ/mol changes one eightfold at 300 °C. The shared entropies' error can be tenfold too, and isn't in the spread."}, "known_errors": ["Against measurements on small molecules, ωB97M-V missed three of our five marks. Its reaction enthalpies are off by 7 kJ/mol on average (8%) in 27 cases with no transition metal, which passed, and by 20 (24%) in 14 with one, which missed. Its 16 rates of abstraction are off threefold on average, which passed. Its 12 other rates are off twentyfold, and their changes between like cases by 106%, which missed. The worst are its only two of transition metals: Ti(NMe2)4 with NH3 is ten million times too slow, for no known reason, and Fe(CO)4 with H2, which changes spin, 20,000 times too fast. Its 20 activation energies are off by 7 kJ/mol (42%), which missed. In that order CCSD(T), which lacks that Ti case, is off by 6%, 16%, elevenfold, eightfold and 21%. Four more cases have no calculated rate. Nearly all the rates are of silanes and germanes, and none is of Mo, W, Ru, Rh or Ir, nor of an exchange between centres, a silylation, an addition to an oxo or a transfer of O.", "In 47 random cases with a rate, most of them small, a separate search from other random starts gave one over ten times higher in 1 (2%), by 300,000 times, and over ten times lower in 2.", "DFT refines only the potential's lowest saddle for a stage, unless that fails. "], "molecules": {"Rh(CH3O)2F4": {"spin": "quartet", "other_spins_over_it_kJ_mol": {"doublet, as one determinant that mixes spins (⟨S²⟩ is 1.76 in ωB97M-V), so the pure spin's gap can be far from this": {"ωB97M-V": 3.6, "PW6B95-D3(BJ)": 6.6, "PBE0-D3(BJ)": 7.9, "r²SCAN-D4": 18.8}}, "reacting_bonds": ["Rh–F 1.87 Å, order 0.77"], "charges_e": ["Rh +0.76"], "dipole_D": 3.22, "symmetry_number": 2}, "CH3OH": {"spin": "singlet", "reacting_bonds": ["H–O 0.96 Å, order 0.98"], "dipole_D": 1.78, "symmetry_number": 1}, "Rh(CH3O)3F3": {"spin": "quartet", "other_spins_over_it_kJ_mol": {"doublet, as one determinant that mixes spins (⟨S²⟩ is 1.73 in ωB97M-V), so the pure spin's gap can be far from this": {"ωB97M-V": 7.5, "PW6B95-D3(BJ)": 8.6, "PBE0-D3(BJ)": 9.3, "r²SCAN-D4": 1.1}}, "reacting_bonds": ["Rh–O 1.94 Å, order 0.76"], "charges_e": ["Rh +0.67"], "dipole_D": 3.74, "symmetry_number": 3}, "HF": {"spin": "singlet", "reacting_bonds": ["H–F 0.93 Å, order 0.97"], "dipole_D": 1.9, "symmetry_number": 1}}, "reaction_enthalpy_at_298_K_kJ_mol": {"ωB97M-V": -52.2, "PW6B95-D3(BJ)": -60.3, "PBE0-D3(BJ)": -55.2, "r²SCAN-D4": -36.8, "range": "23.5 kJ/mol, 46% of their mean size", "signs": "agree"}, "of_which_zero_point_kJ_mol": -7.2, "reaction_entropy_at_298_K_J_mol_K": -41.8, "ωB97M-V_reaction_free_energy_at_1_bar_kJ_mol": {"100 °C": -36.6, "200 °C": -32.7, "300 °C": -29.0, "400 °C": -25.5}, "paths": [{"whole_spin": "quartet", "tries": 260, "path": "The lowest found. A lower one may exist.", "stages": [{"saddle_between": "the reactants' complex and the products' complex, by descents in DFT", "imaginary_mode_cm-1": "72i", "enthalpy_over_the_free_reactants_at_298_K_kJ_mol": {"ωB97M-V": 30.5, "PW6B95-D3(BJ)": 31.9, "PBE0-D3(BJ)": 37.9, "r²SCAN-D4": 71.1, "range": "40.6 kJ/mol, 95% of their mean size", "signs": "agree"}, "of_which_zero_point_kJ_mol": -3.5, "entropy_at_298_K_J_mol_K": -134.8, "parting": ["Rh–F 3.25 Å, order 0.05", "H–O 1.66 Å, order 0.12"], "forming": ["Rh–O 3.10 Å, order 0.05", "H–F 0.95 Å, order 0.89"], "charge_on_the_first_reactants_atoms_e": -0.26, "spin_on_them": 2.02, "structure_Å": "Rh 0.00 0.00 0.00; C 0.06 2.75 0.86; H -0.10 3.46 1.68; H 1.10 2.73 0.49; H -0.57 3.01 -0.02; O -0.32 1.47 1.25; C 2.66 -0.53 -0.59; H 3.67 -0.15 -0.36; H 2.55 -1.57 -0.25; H 2.46 -0.47 -1.67; O 1.77 0.33 0.12; F -0.23 -1.19 1.41; F -2.83 1.59 0.09; F -0.34 1.11 -1.49; F 0.17 -1.47 -1.20; C -2.55 -0.85 -2.44; H -1.49 -1.22 -2.46; H -3.17 -1.62 -2.91; H -2.55 0.12 -2.97; O -2.80 -0.73 -1.10; H -2.86 0.77 -0.40"}], "lowest_complexes_found": [{"what": "the products' complex", "enthalpy_over_the_free_reactants_at_298_K_kJ_mol": {"ωB97M-V": -97.1, "PW6B95-D3(BJ)": -100.2, "PBE0-D3(BJ)": -97.4, "r²SCAN-D4": -78.9, "range": "21.3 kJ/mol, 23% of their mean size", "signs": "agree"}, "entropy_at_298_K_J_mol_K": -159.1, "parting": ["Rh–F 3.68 Å, order 0.00", "H–O 3.01 Å, order 0.00"], "forming": ["Rh–O 1.95 Å, order 0.71", "H–F 0.97 Å, order 0.84"], "other_bonds_between_the_two": ["F–H 1.47 Å, order 0.16"], "charge_on_the_first_reactants_atoms_e": -0.26, "spin_on_them": 2.19}, {"what": "the reactants' complex", "enthalpy_over_the_free_reactants_at_298_K_kJ_mol": {"ωB97M-V": -58.2, "PW6B95-D3(BJ)": -53.3, "PBE0-D3(BJ)": -53.0, "r²SCAN-D4": -30.1, "range": "28.1 kJ/mol, 58% of their mean size", "signs": "agree"}, "entropy_at_298_K_J_mol_K": -161.8, "parting": ["Rh–F 2.09 Å, order 0.34", "H–O 1.34 Å, order 0.34"], "forming": ["Rh–O 3.69 Å, order 0.00", "H–F 1.05 Å, order 0.65"], "charge_on_the_first_reactants_atoms_e": -0.33, "spin_on_them": 2.01}]}], "rates": {"°C": [100, 200, 300, 400], "log10_rate_constant_cm3_per_molecule_and_s": {"ωB97M-V": [-17.9, -17.0, -16.4, -16.0], "PW6B95-D3(BJ)": [-18.1, -17.2, -16.5, -16.1], "PBE0-D3(BJ)": [-19.0, -17.8, -17.1, -16.5], "r²SCAN-D4": [-23.6, -21.5, -20.1, -19.1], "range": [5.7, 4.5, 3.7, 3.1]}, "ωB97M-V_log10_chance_per_collision": [-8.5, -7.7, -7.1, -6.7], "ωB97M-V_limited_at_300_°C_by": "a saddle", "ωB97M-V_tunnelling_factor_at_the_highest_saddle": [1.0, 1.0, 1.0, 1.0]}, "run_times": ["search over shapes, conformers and spins, with the learned potential OrbMol-v2, 4 runs (2 to 19 atoms): 12 to 207 s each on 4 vCPUs (AMD EPYC).", "ωB97X-D3(BJ) relaxations and vibrations, and single points in four functionals, in PySCF, 2 runs (15 to 19 atoms): 7,753 to 9,199 s each on 16 vCPUs (AMD EPYC, Intel Xeon).", "ωB97X-D3(BJ) relaxations and vibrations, and single points in four functionals, in PySCF, 2 runs (2 to 6 atoms): 10 to 31 s each on 4 vCPUs (AMD EPYC).", "search for a reaction's path, with the learned potential OrbMol-v2, 2 runs (21 atoms): 590 to 1,167 s each on 16 vCPUs (AMD EPYC).", "ωB97X-D3(BJ) saddle search and vibrations, and single points in four functionals, in PySCF, 2 runs (21 atoms): 4,434 to 11,093 s each on 16 vCPUs (AMD EPYC).", "ωB97X-D3(BJ) relaxation of a complex, its vibrations, and single points in four functionals, in PySCF, 3 runs (21 atoms): 6,247 to 13,345 s each on 16 vCPUs (AMD EPYC)."]}